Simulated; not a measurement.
{"property": "segregation of a dopant, solute or vacancy to a planar fault", "host": "Ge", "host_structure": "diamond-cubic", "fault": "coherent twin boundary on (1 1 1)", "guest": "interstitial Na, at a charge of +1", "series": ["Interstitials at the coherent twin boundary on (1 1 1) in diamond-cubic Ge"], "definition": "A segregation energy is that of the cell with the guest at a site, less that with it at the reference, 6.2 Å from the fault's middle. A negative one means that the fault binds the guest. The cell has a uniform background of opposite charge, and no free carriers. The record is for this charge alone, which needn't be the stable one.", "method": "r²SCAN in VASP 6.6.1, with plane waves and PAW, in a fixed periodic cell of 240 sites, in which the faults lie 16 Å apart and the guest 13.9 Å from its images. The learned potential PET-MAD, which knows no charge, relaxed 17 starts, in the empty spheres and bonds near the fault and far from it. r²SCAN relaxed every atom from 12 starts, among them the potential's lowest forms, shaken and without symmetry. It took the PAW files Ge and Na_pv, and our own optimiser moved the atoms. Any Bader charges are critic2's, on VASP's grid, and any moments are within the PAW spheres. The plane waves had a cutoff of 350 eV, with Gaussian smearing of 0.01 eV, and energies are taken to zero width. The k-mesh was 2×2×1, shifted off Γ. Each final structure was run with and without spin, unless it had closed shells and a gap of over 0.4 eV, and the lower state kept. HSE06 and PBEsol repeated the main sites as single points on r²SCAN's structures, at 350 and 350 eV. The structures were scaled by 1.004 for PBEsol, which brings the pure host to that functional's own volume. HSE06 began from r²SCAN's spin, at the one k-point (¼, ¼, ¼) and with a coarser grid for the orbitals, and its energies add r²SCAN's change from those to its own mesh and grid. There is no spin–orbit coupling, and no vibration or temperature. Neighbours are listed out to 3.00 Å, or to 1.22 times the nearest one's distance if that is more. The clean fault's and the perfect crystal's values are from smaller cells, with their own meshes and cutoffs. VASP's warning BRMIX is harmless where it comes from starting a charged cell with neutral atoms' densities.", "known_errors": "No segregation energy has been checked against a measurement. Wider or longer cells moved ten guests' energies by 0.003 eV (3%) on average, and at most by 0.019. A search with about three times the starts, and harder shakes, changed one of 32 cases drawn at random by over 0.01 eV: an interstitial H, by 0.08. None of those guests had a lone pair. Any checks and tests that are quoted were made in another program, our DFT code, on like cells. On 33 cases in semiconductors, the two programs' segregation energies differed on average by 0.005 eV (2%) in r²SCAN and 0.004 (2%) in HSE06, and at most by 0.04 of 1.5 eV.", "segregation_energy_on_the_lowest_site_found_in_the_fault's_own_layers_eV": {"r2SCAN": -0.543, "HSE06": -0.542, "PBEsol": -0.518}, "agreement": "The methods agree on the sign. They span 0.025, or 5% of their mean size.", "sites": [{"height_ang": 0.0, "segregation_energy_eV": {"r2SCAN": -0.543, "HSE06": -0.542, "PBEsol": -0.518}, "r2SCAN": {"neighbours_ang": "6 Ge at 2.739, 6 Ge at 3.122", "bader_charge_e": 0.8, "gap_on_a_mesh_that_misses_the_band_edges_eV": 0.8}}, {"height_ang": 2.88, "segregation_energy_eV": {"r2SCAN": -0.021}, "r2SCAN": {"neighbours_ang": "3 Ge at 2.608, 1 Ge at 2.612, 6 Ge at 2.893", "bader_charge_e": 0.8, "gap_on_a_mesh_that_misses_the_band_edges_eV": 0.8}}, {"height_ang": 3.7, "segregation_energy_eV": {"r2SCAN": -0.014}, "r2SCAN": {"neighbours_ang": "3 Ge at 2.608, 1 Ge at 2.612, 3 Ge at 2.888, 3 Ge at 2.896", "bader_charge_e": 0.8, "gap_on_a_mesh_that_misses_the_band_edges_eV": 0.83}}, {"height_ang": -6.15, "role": "the reference", "stands_at_eV": 0.0, "r2SCAN": {"neighbours_ang": "2 Ge at 2.606, 2 Ge at 2.612, 3 Ge at 2.890, 2 Ge at 2.896, 1 Ge at 2.900", "bader_charge_e": 0.8, "gap_on_a_mesh_that_misses_the_band_edges_eV": 0.84}}, {"height_ang": 6.97, "segregation_energy_eV": {"r2SCAN": 0.0}, "r2SCAN": {"neighbours_ang": "1 Ge at 2.604, 3 Ge at 2.610, 2 Ge at 2.889, 3 Ge at 2.895, 1 Ge at 2.900", "bader_charge_e": 0.8, "gap_on_a_mesh_that_misses_the_band_edges_eV": 0.84}}], "clean_fault_r2SCAN": {"energy_mJ_per_m2": 33.8, "expansion_along_the_normal_ang": 0.009, "volume_for_each_site_ang3": 22.92}, "perfect_crystal_r2SCAN": {"space_group": "Fd-3m (227)", "unstrained_cell_to_which_the_indices_refer": {"a_ang": 5.68, "b_ang": 5.68, "c_ang": 5.68, "alpha": 90.0, "beta": 90.0, "gamma": 90.0}, "bulk_modulus_at_fixed_shape_and_sites_GPa": 73, "unstrained_gap_on_its_own_denser_mesh_eV": 0.37}, "structures_r2SCAN": {"about": "The atoms are those nearest the guest, in Å from it, with z along the fault's normal.", "cell_ang": [[12.049, -6.957, 0.0], [0.0, 13.913, 0.0], [0.0, 0.0, 32.812]], "at_a_height_of_0.0_ang": ["Na 0.000 0.000 0.000", "Ge 0.001 -2.424 1.274", "Ge -2.098 1.213 1.275", "Ge 2.099 1.212 -1.277", "Ge 2.100 1.212 1.275", "Ge 0.001 -2.423 -1.277", "Ge -2.098 1.212 -1.277", "Ge -2.022 -1.167 2.071", "Ge 2.022 -1.168 2.071", "Ge 0.000 2.335 2.071", "Ge -2.022 -1.167 -2.074", "Ge 2.022 -1.168 -2.074", "Ge 0.000 2.335 -2.075"], "at_the_reference": ["Na 0.000 0.000 0.000", "Ge -0.007 2.457 0.869", "Ge 2.124 -1.234 0.869", "Ge -2.132 -1.231 0.868", "Ge -0.009 -0.004 -2.612", "Ge 2.038 1.177 1.674", "Ge 2.037 -1.186 -1.672", "Ge -0.009 2.359 -1.672", "Ge -0.005 -2.363 1.672", "Ge -2.049 1.178 1.673", "Ge -2.053 -1.184 -1.672"]}, "run_times": ["r²SCAN relaxation of the perfect crystal, in VASP (2 atoms): 169 s on 16 vCPUs (AMD EPYC).", "r²SCAN relaxation of a fault, with single points of it and of the perfect crystal, in VASP (20 atoms): 282 s on 32 vCPUs (AMD EPYC).", "a search of a guest's sites and forms on the learned potential PET-MAD (240 atoms): 132 s on 16 vCPUs (Intel Xeon).", "r²SCAN runs of the wide cell without a guest, in VASP, 2 runs (240 atoms): 778 to 3,998 s each on 32 vCPUs (AMD EPYC).", "r²SCAN relaxation and single point of a guest at one site, in VASP, 12 runs (241 atoms): 2,001 to 9,530 s each on 32 vCPUs (AMD EPYC, Intel Xeon).", "HSE06 single points on r²SCAN's structures, in VASP, 2 runs (241 atoms): 5,079 to 5,811 s each on 32 vCPUs (AMD EPYC).", "PBEsol search for the perfect crystal's volume, in VASP (2 atoms): 15 s on 16 vCPUs (AMD EPYC).", "PBEsol single points on r²SCAN's structures, in VASP, 2 runs (241 atoms): 456 to 501 s each on 32 vCPUs (AMD EPYC)."]}